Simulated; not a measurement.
{"series": "Adsorption of the methylchlorosilanes on bare AlN(10-10)", "what_changes": "the number of Cl", "about": "These values are gathered from the members' own records, and the series may have further members that aren't given here. A pair of members is compared in the methods that have both. The methods disagree on it if two put it in opposite orders, each by more than any stated margin, and it's otherwise too close to tell if one is within that margin. Signs are counted likewise. A percentage is null where the mean size is within the margin. Agreement between methods doesn't show that they're right.", "quantities": [{"quantity": "adsorption energy, in eV", "methods_and_checks": ["Plane-wave PAW DFT, with one adsorbate in a periodic slab's cell. A learned potential proposed the poses, r²SCAN+rVV10 relaxed the best, and the other functionals took its lowest structure, which they relaxed again on metals and left as it was elsewhere, so another form may be lower in them. Each value is for the lowest structure found in which the adsorbate stays whole, counted from the clean slab and the free adsorbate, and is negative for binding. A member that reacted in every start, or in effect in its lowest structure, is missing. Reactions weren't searched for and no barrier was calculated, so a member with no remark on a lower product may be only metastable too. Members can also differ in their cell, as each one's coverage shows, and unlike surfaces in their slab's thickness and in how fully they're ended."], "members": [{"member": "SiMe4", "note": "1.1 per nm²; C partly bonded to the surface's Al at 2.53 Å; the search also met a lower product of a reaction, at -2.25 eV in r²SCAN+rVV10; its class is unchecked against measurements", "r²SCAN+rVV10": -0.98, "rev-vdW-DF2": -0.82, "RPBE-D3": -0.87, "HSE06-D3": -1.2, "ωB97M-V": -1.02}, {"member": "SiMe3Cl", "note": "1.1 per nm²; Cl bonded to the surface's Al at 2.42 Å; the search also met a lower product of a reaction, at -2.93 eV in r²SCAN+rVV10; its class is unchecked against measurements", "r²SCAN+rVV10": -1.05, "rev-vdW-DF2": -0.96, "RPBE-D3": -0.98, "HSE06-D3": -1.24, "ωB97M-V": -1.12}, {"member": "SiCl4", "note": "1.1 per nm²; Cl partly bonded to the surface's Al at 2.67 Å; the search also met a lower product of a reaction, at -3.58 eV in r²SCAN+rVV10; its class is unchecked against measurements", "r²SCAN+rVV10": -0.75, "rev-vdW-DF2": -0.64, "RPBE-D3": -0.63, "HSE06-D3": -0.98, "ωB97M-V": -0.84}], "agreement": {"margin": 0.05, "all methods": {"on_each_member's_sign": {"agree": 3, "disagree": 0}, "on_each_pair's_order": {"agree": 2, "disagree": 0, "too_close_to_tell": 1}}, "rev-vdW-DF2 against r²SCAN+rVV10": {"on_each_member's_sign": {"agree": 3, "disagree": 0}, "on_each_pair's_order": {"agree": 3, "disagree": 0}, "mean_difference": 0.12, "mean_absolute_difference_as_percent_of_the_mean_size": 12.9, "mean_absolute_difference_in_changes_between_members_as_percent_of_their_mean_size": 23.3}, "RPBE-D3 against r²SCAN+rVV10": {"on_each_member's_sign": {"agree": 3, "disagree": 0}, "on_each_pair's_order": {"agree": 3, "disagree": 0}, "mean_difference": 0.1, "mean_absolute_difference_as_percent_of_the_mean_size": 10.8, "mean_absolute_difference_in_changes_between_members_as_percent_of_their_mean_size": 16.7}, "HSE06-D3 against r²SCAN+rVV10": {"on_each_member's_sign": {"agree": 3, "disagree": 0}, "on_each_pair's_order": {"agree": 2, "disagree": 0, "too_close_to_tell": 1}, "mean_difference": -0.213, "mean_absolute_difference_as_percent_of_the_mean_size": 23.0, "mean_absolute_difference_in_changes_between_members_as_percent_of_their_mean_size": 13.3}, "ωB97M-V against r²SCAN+rVV10": {"on_each_member's_sign": {"agree": 3, "disagree": 0}, "on_each_pair's_order": {"agree": 3, "disagree": 0}, "mean_difference": -0.0667, "mean_absolute_difference_as_percent_of_the_mean_size": 7.2, "mean_absolute_difference_in_changes_between_members_as_percent_of_their_mean_size": 16.7}}}]}